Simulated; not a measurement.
{"property": "how strain changes a point defect's energies", "host": "4H-SiC", "formula": "SiC", "defect": "Mg on a site of Si paired with an interstitial O", "symbol": "Mg_Si–O_i", "method": "Plane-wave PAW DFT, in a supercell of 400 sites with one k-point at Γ, Gaussian smearing of 0.01 eV and no symmetry, at 0 K and without vibrations, dispersion or spin–orbit coupling. Each charge starts from its own lowest site, structure and spin, which a search of many sites, rebonded shapes and random moves had found in r²SCAN and HSE06, without strain and with an older build. At the charge -2 the start is instead a lower state that another HSE06 run had found. HSE06 relaxed the atoms to 0.005 eV/Å without strain, and to 0.01 at each strain of the series. DD-r²SCAN and r²SCAN each moved the atoms again, without strain. Each method has its own lattice and elastic constants, and its cutoff's middle is 510 eV in HSE06, 570 eV in DD-r²SCAN and 570 eV in r²SCAN. DD-r²SCAN is a dielectric-dependent global hybrid on r²SCAN, whose 15.1% of exact exchange is the inverse of r²SCAN's optical permittivity. G₀W₀ gives only the slope of the host's gap, on r²SCAN's orbitals and lattice and among 6×6×2 k-points. Each relaxed cell was searched for lower electronic states, with an open shell's net spin held. A strained one starts from the unstrained structure and magnetic order, so another form may come lower under strain. Dipoles come from the stress less the perfect supercell's, averaged over the defect's own symmetry. Charged formation energies have Kumagai and Oba's correction, with r²SCAN's static permittivity and its slope in the strain. Their dipoles take the band edge's own slope, in place of the program's estimated offset.", "known_error": "Against measurements, and as a share of their mean size, HSE06 missed the volumes of 12 dopants in Si, Ge, GaAs and diamond by 20% on average, the pressure shifts of 16 levels in Si, Ge, GaAs and InP by 19%, and the traceless dipoles of 6 defects in Si and diamond by 26%, with every clear sign right. Most of those levels' shifts are largely the band's own. No other host was checked, and so no oxide or nitride.", "definitions": "Strain and stress are positive in tension. The conventional cell's a lies along x and its b in the plane of x and y, and tensors are listed as xx, yy, zz, yz, xz and xy. The elastic dipole is minus the formation energy's slope in the strain, with the atoms' chemical potentials fixed. The relaxation volume is that energy's slope in the pressure, where 1 Å³ is 6.24 meV/GPa. It's the crystal's change of volume at a fixed number of sites. An atom's listed neighbours are only its nearest, and may leave out bonds that are over about a tenth longer. A charged defect's values depend on where its electrons go, and have the Fermi level tied to the valence band's top unless they name the conduction band. Where a strain splits either edge, dipoles and slopes take its mean, while the series takes the highest valence state and the lowest conduction one. Under biaxial strain the crystal is a film on the named plane with a free face, and under uniaxial stress a bar along the named direction with free sides, both by linear elasticity. Slopes are for the printed orientation under each equivalent plane or direction. The series takes at each sign the one that lowers the energy most, as if the defect could turn. Each charge is oriented and turned by itself, so the difference of two charges' printed slopes needn't be a level's. The values hold only for the printed form and its copies under the host's symmetry. Any form on an unlike site or along an unlike bond (basal instead of along c, or the reverse) wasn't strained, though it can lie close in energy and have slopes of the other sign.", "notes": ["By the search and further runs it can also take the charge +1, at which it wasn't strained."], "host_crystal": {"space_group": "P6_3mc", "a_b_c_Å": {"HSE06": [3.073, 3.073, 10.056], "DD-r²SCAN": [3.069, 3.069, 10.048], "r²SCAN": [3.078, 3.078, 10.077]}, "volume_per_atom_Å3": {"HSE06": 10.28, "DD-r²SCAN": 10.25, "r²SCAN": 10.33}, "bulk_modulus_GPa": {"HSE06": 232, "DD-r²SCAN": 235, "r²SCAN": 227}, "elastic_constants_in_HSE06_GPa": {"C11": 528, "C12": 115, "C13": 57, "C33": 577, "C44": 171, "C66": 207}, "band_gap_eV": {"HSE06": 3.15, "DD-r²SCAN": 3.51, "r²SCAN": 2.61}, "gap_under_pressure_meV_per_GPa": {"HSE06": 2.3, "DD-r²SCAN": 3.0, "r²SCAN": 2.3, "G₀W₀": 4.4}, "dipole_to_add_per_unit_charge_for_the_conduction_band_in_HSE06_eV": [-2.6, -2.6, 6.8, 0.0, 0.0, 0.0]}, "states": [{"charge": 0, "net_spin_μB": 0, "structure_in_HSE06": {"point_group_within_0.1_Å": "m", "in_words": "One O has 1 C at 1.29 Å, 1 Si at 1.68 Å and 1 Mg at 2.00 Å, and lies 0.76 Å from a site of C, which in the perfect crystal has 4 neighbours at a mean 1.88 Å. One Mg has 1 O at 2.00 Å and 3 C at 2.02 to 2.08 Å, and lies 0.28 Å from a site of Si, which in the perfect crystal has 4 neighbours at a mean 1.88 Å. One C has 1 O at 1.29 Å and 2 Si at 1.85 Å, and lies 0.54 Å from a site of C, which in the perfect crystal has 4 neighbours at a mean 1.88 Å. The host's other largest moves are Si by 0.37 Å.", "nearest_atoms_Å": ["O 0.00 -0.25 -0.73", "C 0.00 -1.09 0.25", "Mg 0.00 1.34 0.49", "Si 0.00 -0.61 -2.38", "Si -1.70 -1.71 0.65", "Si 1.70 -1.71 0.65", "C -1.74 2.08 -0.24", "C 1.74 2.08 -0.24", "C 0.00 0.97 2.53"]}, "Bader_charges_and_volumes_in_HSE06": "O -1.50 e and 10.6 Å³; Mg +1.64 e and 4.8 Å³; C -0.53 e and 10.6 Å³; the perfect host's C -2.87 e and 16.3 Å³; the perfect host's Si +2.87 e and 4.3 Å³", "elastic_dipole_eV": {"HSE06": [18.7, 20.7, 29.5, -10.1, 0.0, 0.0], "DD-r²SCAN": [18.8, 20.8, 29.8, -10.5, 0.0, 0.0], "r²SCAN": [18.3, 20.5, 29.0, -10.3, 0.0, 0.0]}, "relaxation_volume_Å3": {"HSE06": 15.9, "DD-r²SCAN": 15.8, "r²SCAN": 16.0}, "slopes_of_the_formation_energy": {"meV_per_%_of_biaxial_strain": {"(0 0 1)": {"HSE06": -335, "DD-r²SCAN": -342, "r²SCAN": -337}}, "meV_per_%_of_strain_under_uniaxial_stress": {"[1 0 0]": {"HSE06": -120, "DD-r²SCAN": -124, "r²SCAN": -122}, "[1 1 0], [0 1 0]": {"HSE06": -139, "DD-r²SCAN": -142, "r²SCAN": -142}}}}, {"charge": -1, "net_spin_μB": 1, "structure_in_HSE06": {"point_group_within_0.04_Å": "m", "in_words": "One O lies between the sites, with 1 C at 1.34 Å, 1 Si at 1.63 Å and 1 Mg at 1.94 Å. One Mg has 1 O at 1.94 Å, 3 C at 2.05 to 2.07 Å and 1 C at 2.35 Å, and lies 0.19 Å from a site of Si, which in the perfect crystal has 4 neighbours at a mean 1.88 Å. One C has 1 O at 1.34 Å and 2 Si at 1.81 Å, and lies 0.50 Å from a site of C, which in the perfect crystal has 4 neighbours at a mean 1.88 Å. The host's other largest moves are Si by 0.36 Å. The largest moments, in μB, are 0.50 on C and 0.12 on O.", "nearest_atoms_Å": ["O 0.00 -0.18 -0.77", "C 0.00 -1.07 0.23", "Mg 0.00 1.25 0.54", "Si 0.00 -0.60 -2.34", "Si -1.65 -1.70 0.64", "Si 1.65 -1.70 0.64", "C -1.72 2.08 -0.21", "C 1.72 2.08 -0.21", "C 0.00 1.03 2.59"]}, "Bader_charges_and_volumes_in_HSE06": "O -1.52 e and 10.3 Å³; Mg +1.65 e and 4.7 Å³; C -0.96 e and 11.7 Å³", "elastic_dipole_eV": {"HSE06": [16.3, 21.8, 34.3, -7.9, 0.0, 0.0], "DD-r²SCAN": [16.4, 22.1, 34.8, -8.2, 0.0, 0.0], "r²SCAN": [15.7, 21.2, 34.1, -8.1, 0.0, 0.0]}, "relaxation_volume_Å3": {"HSE06": 16.7, "DD-r²SCAN": 16.7, "r²SCAN": 16.8}, "relaxation_volume_with_the_Fermi_level_at_the_conduction_band_Å3": {"HSE06": 16.3, "DD-r²SCAN": 16.2, "r²SCAN": 16.4}, "slopes_of_the_formation_energy": {"meV_per_%_of_biaxial_strain": {"(0 0 1)": {"HSE06": -313, "DD-r²SCAN": -321, "r²SCAN": -309}}, "meV_per_%_of_strain_under_uniaxial_stress": {"[1 0 0]": {"HSE06": -90, "DD-r²SCAN": -94, "r²SCAN": -90}, "[1 1 0], [0 1 0]": {"HSE06": -140, "DD-r²SCAN": -145, "r²SCAN": -140}}}}, {"charge": -2, "net_spin_μB": 0, "structure_in_HSE06": {"point_group_within_0.1_Å": "m", "in_words": "One Mg has 4 C at 2.11 to 2.19 Å and 1 O at 2.19 Å, and lies 0.22 Å from a site of Si, which in the perfect crystal has 4 neighbours at a mean 1.88 Å. One O lies between the sites, with 1 C at 1.40 Å and 1 Si at 1.59 Å. The host's other largest moves are Si by 0.48 Å, C by 0.47 Å and C by 0.43 Å.", "nearest_atoms_Å": ["Mg 0.22 0.13 1.07", "O -0.22 -0.13 -1.06", "C 0.69 0.40 -2.00", "Si -1.60 -0.92 -1.07", "C 2.04 -0.79 0.53", "C 0.34 2.16 0.53", "C -1.61 -0.93 0.71", "C 0.30 0.17 3.25"]}, "Bader_charges_and_volumes_in_HSE06": "Mg +1.66 e and 4.9 Å³; O -1.50 e and 10.3 Å³", "elastic_dipole_eV": {"HSE06": [35.3, 23.5, 20.7, -3.7, -6.4, 10.2], "DD-r²SCAN": [36.1, 23.8, 20.7, -3.9, -6.7, 10.6], "r²SCAN": [35.0, 22.9, 20.1, -3.8, -6.5, 10.4]}, "relaxation_volume_Å3": {"HSE06": 18.2, "DD-r²SCAN": 18.3, "r²SCAN": 18.3}, "relaxation_volume_with_the_Fermi_level_at_the_conduction_band_Å3": {"HSE06": 17.5, "DD-r²SCAN": 17.3, "r²SCAN": 17.6}, "slopes_of_the_formation_energy": {"meV_per_%_of_biaxial_strain": {"(0 0 1)": {"HSE06": -547, "DD-r²SCAN": -562, "r²SCAN": -544}}, "meV_per_%_of_strain_under_uniaxial_stress": {"[1 0 0], [1 1 0]": {"HSE06": -288, "DD-r²SCAN": -298, "r²SCAN": -290}, "[0 1 0]": {"HSE06": -74, "DD-r²SCAN": -77, "r²SCAN": -73}}}}], "levels": [{"transition": "(0/-1)", "above_the_valence_band_eV": {"HSE06": 0.91, "DD-r²SCAN": 0.93, "r²SCAN": 0.58}, "growth_of_its_distance_from_the_valence_band_meV_per_GPa": {"HSE06": 5, "DD-r²SCAN": 6, "r²SCAN": 5}, "growth_of_its_distance_from_the_conduction_band_meV_per_GPa": {"HSE06": -3, "DD-r²SCAN": -3, "r²SCAN": -3}}, {"transition": "(-1/-2)", "above_the_valence_band_eV": {"HSE06": 2.12, "DD-r²SCAN": 2.33, "r²SCAN": 1.76}, "growth_of_its_distance_from_the_valence_band_meV_per_GPa": {"HSE06": 10, "DD-r²SCAN": 10, "r²SCAN": 10}, "growth_of_its_distance_from_the_conduction_band_meV_per_GPa": {"HSE06": -8, "DD-r²SCAN": -7, "r²SCAN": -8}}], "agreement_of_the_methods": "Each of the defect's volumes and slopes has 3 methods. Of the 17 that aren't close to zero, they agree on every sign, and their range is a median 3% of the largest size. They agree on the order of the charges' volumes.", "series_in_HSE06": {"hydrostatic_pressure": {"volume_change_%": [-1.5, 0.0, 1.5], "pressure_GPa": [3.6, 0.0, -3.38], "band_gap_eV": [3.153, 3.146, 3.138], "charge_0": {"change_in_formation_energy_meV": [348, 0, -342], "mean_distance_from_O_to_its_1_nearest_C_Å": [1.291, 1.292, 1.293], "mean_distance_from_Mg_to_its_1_nearest_O_Å": [1.989, 2.004, 2.018]}, "charge_-1": {"change_in_formation_energy_meV": [366, 0, -359], "mean_distance_from_O_to_its_1_nearest_C_Å": [1.343, 1.345, 1.348], "mean_distance_from_Mg_to_its_1_nearest_O_Å": [1.929, 1.94, 1.951]}, "charge_-2": {"change_in_formation_energy_meV": [400, 0, -394], "mean_distance_from_Mg_to_its_4_nearest_C_Å": [2.125, 2.139, 2.153], "mean_distance_from_O_to_its_1_nearest_C_Å": [1.398, 1.4, 1.403]}, "(0/-1)_above_the_valence_band_eV": [0.932, 0.915, 0.897], "(-1/-2)_above_the_valence_band_eV": [2.153, 2.12, 2.085]}, "biaxial_strain_on_(0 0 1)": {"strain_%": [-2.0, -1.0, 0.0, 1.0, 2.0], "stress_GPa": [-13.7, -6.58, 0.0, 6.06, 11.62], "volume_change_per_unit_strain": 1.8, "band_gap_eV": [2.986, 3.073, 3.146, 3.145, 3.042], "rise_of_the_valence_top_beyond_its_mean_slope_meV": [13, 3, 0, 64, 161], "charge_0": {"change_in_formation_energy_meV": [650, 330, 0, -339, -684], "mean_distance_from_O_to_its_1_nearest_C_Å": [1.286, 1.289, 1.292, 1.295, 1.297], "mean_distance_from_Mg_to_its_1_nearest_O_Å": [2.015, 2.008, 2.004, 2.001, 2.001]}, "charge_-1": {"change_in_formation_energy_meV": [584, 303, 0, -382, -810], "mean_distance_from_O_to_its_1_nearest_C_Å": [1.338, 1.342, 1.345, 1.349, 1.353], "mean_distance_from_Mg_to_its_1_nearest_O_Å": [1.957, 1.947, 1.94, 1.936, 1.936]}, "charge_-2": {"change_in_formation_energy_meV": [1079, 544, 0, -670, -1398], "mean_distance_from_Mg_to_its_4_nearest_C_Å": [2.1, 2.119, 2.139, 2.158, 2.178], "mean_distance_from_O_to_its_1_nearest_C_Å": [1.398, 1.399, 1.4, 1.402, 1.404]}, "(0/-1)_above_the_valence_band_eV": [0.849, 0.887, 0.915, 0.871, 0.789], "(-1/-2)_above_the_valence_band_eV": [2.614, 2.361, 2.12, 1.832, 1.531]}, "uniaxial_stress_along_[1 0 0]_unless_another_is_named": {"strain_%": [-1.0, 0.0, 1.0], "stress_GPa": [-5.12, 0.0, 4.87], "volume_change_per_unit_strain": 0.71, "band_gap_eV": [3.04, 3.146, 3.069], "rise_of_the_valence_top_beyond_its_mean_slope_meV": [55, 0, 50], "charge_0": {"direction": ["[1 0 0]", null, "[1 1 0]"], "change_in_formation_energy_meV": [117, 0, -145], "mean_distance_from_O_to_its_1_nearest_C_Å": [1.291, 1.292, 1.293], "mean_distance_from_Mg_to_its_1_nearest_O_Å": [2.004, 2.004, 2.003]}, "charge_-1": {"direction": ["[1 0 0]", null, "[1 1 0]"], "change_in_formation_energy_meV": [32, 0, -196], "mean_distance_from_O_to_its_1_nearest_C_Å": [1.344, 1.345, 1.347], "mean_distance_from_Mg_to_its_1_nearest_O_Å": [1.941, 1.94, 1.938]}, "charge_-2": {"direction": ["[0 1 0]", null, "[1 0 0]"], "change_in_formation_energy_meV": [-40, 0, -389], "mean_distance_from_Mg_to_its_4_nearest_C_Å": [2.131, 2.139, 2.146], "mean_distance_from_O_to_its_1_nearest_C_Å": [1.4, 1.4, 1.401]}, "(0/-1)_above_the_valence_band_eV": [0.83, 0.915, 0.864], "(-1/-2)_above_the_valence_band_eV": [2.047, 2.12, 1.926]}}, "run_times": ["HSE06 relaxation and search for lower states of the perfect supercell, in the DFT code (400 atoms): 40 s on one H200.", "HSE06 relaxation and search for lower states, in the DFT code, 3 runs (401 atoms): 51 to 56 s each on one H100.", "HSE06 relaxations and searches for lower states under strain of the perfect supercell, in the DFT code, 3 runs (400 atoms): 72 to 78 s each on one H200.", "HSE06 relaxations and searches for lower states under strain of the perfect supercell, in the DFT code, 2 runs (400 atoms): 73 to 140 s each on one H100.", "HSE06 relaxations and searches for lower states under strain, in the DFT code, 3 runs (401 atoms): 278 to 433 s each on one H100.", "DD-r²SCAN relaxation and search for lower states of the perfect supercell, in the DFT code (400 atoms): 55 s on one H200.", "DD-r²SCAN relaxation and search for lower states, in the DFT code, 3 runs (401 atoms): 57 to 95 s each on one H100.", "r²SCAN relaxation and search for lower states of the perfect supercell, in the DFT code (400 atoms): 135 s on 16 vCPUs (AMD EPYC).", "r²SCAN relaxation and search for lower states, in the DFT code, 3 runs (401 atoms): 326 to 825 s each on 16 vCPUs (AMD EPYC 9755, Intel Xeon 6975P-C)."]}